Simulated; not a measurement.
{"formula": "BaBi2F12", "space_group": "P1", "property": "Raman spectrum", "method": {"name": "harmonic modes at Γ, from force constants by displacements in r²SCAN+rVV10, and Born charges and Raman tensors by perturbation theory in r²SCAN, with Placzek's formula for a powder's areas at 532 nm and 300 K, off resonance", "program": "The DFT code, with our own scripts for the modes, their symmetries and their areas", "known_error": "In our tests on 40 insulators, half of 110 measured Raman lines were met within 1.4%, and nine in ten within 7%; the line of largest area was the one that is measured strongest in 8 of 10 crystals (whose spectra we took from memory), and no efficiency was set against a measured one."}, "notes": ["Strongest means of largest area. Widths aren't calculated, and a narrow line may stand taller.", "Only a few kinds of bond are examined in naming a mode's motion, so it may also stretch others.", "The vibrations are calculated without spin–orbit coupling, which can shift them with such heavy atoms.", "Stability away from Γ wasn't calculated.", "The remaining notes are on the crystal's structure and ground state.", "The gap of a halide in r²SCAN+rVV10 is typically 25 to 35% too narrow, by our tests."], "caution": "The crystal's structure or ground state is in some doubt; see the notes after the results.", "values": {"lines_allowed_by_symmetry": 42, "strongest_line_cm-1": 550, "strongest_line_percent_of_area": 21, "strongest_line_efficiency_1e-9_per_cm_per_sr": 110, "total_efficiency_1e-9_per_cm_per_sr": 540, "lines": [{"frequency_cm-1": 41, "symmetry": "A", "area_percent_of_strongest": null, "kinetic_energy_and_motion": "F 53%, Bi 41%; shifts BiF₆ groups"}, {"frequency_cm-1": 54, "symmetry": "A", "area_percent_of_strongest": 12, "kinetic_energy_and_motion": "Bi 51%, F 36%; shifts BiF₆ groups"}, {"frequency_cm-1": 62, "symmetry": "A", "area_percent_of_strongest": 4, "kinetic_energy_and_motion": "F 65%, Bi 34%"}, {"frequency_cm-1": 75, "symmetry": "A", "area_percent_of_strongest": 6, "kinetic_energy_and_motion": "Ba 41%, F 38%, Bi 21%"}, {"frequency_cm-1": 78, "symmetry": "A", "area_percent_of_strongest": 15, "kinetic_energy_and_motion": "Bi 53%, F 44%; shifts BiF₆ groups"}, {"frequency_cm-1": 81, "symmetry": "A", "area_percent_of_strongest": 5, "kinetic_energy_and_motion": "F 82%; turns BiF₆ groups"}, {"frequency_cm-1": 83, "symmetry": "A", "area_percent_of_strongest": 5, "kinetic_energy_and_motion": "F 69%, Ba 27%; turns BiF₆ groups"}, {"frequency_cm-1": 92, "symmetry": "A", "area_percent_of_strongest": 3, "kinetic_energy_and_motion": "F 66%, Ba 25%; turns BiF₆ groups"}, {"frequency_cm-1": 98, "symmetry": "A", "area_percent_of_strongest": 1, "kinetic_energy_and_motion": "Ba 55%, F 37%"}, {"frequency_cm-1": 117, "symmetry": "A", "area_percent_of_strongest": 4, "kinetic_energy_and_motion": "F 83%; bends BiF₆ groups"}, {"frequency_cm-1": 119, "symmetry": "A", "area_percent_of_strongest": 4, "kinetic_energy_and_motion": "F 85%; turns BiF₆ groups"}, {"frequency_cm-1": 133, "symmetry": "A", "area_percent_of_strongest": 1, "kinetic_energy_and_motion": "F 93%; turns BiF₆ groups"}, {"frequency_cm-1": 147, "symmetry": "A", "area_percent_of_strongest": 3, "kinetic_energy_and_motion": "F 88%; bends BiF₆ groups"}, {"frequency_cm-1": 150, "symmetry": "A", "area_percent_of_strongest": 2, "kinetic_energy_and_motion": "F 91%; bends BiF₆ groups"}, {"frequency_cm-1": 155, "symmetry": "A", "area_percent_of_strongest": 4, "kinetic_energy_and_motion": "F 82%"}, {"frequency_cm-1": 168, "symmetry": "A", "area_percent_of_strongest": 2, "kinetic_energy_and_motion": "F 89%; bends BiF₆ groups"}, {"frequency_cm-1": 178, "symmetry": "A", "area_percent_of_strongest": 2, "kinetic_energy_and_motion": "F 93%; bends BiF₆ groups"}, {"frequency_cm-1": 190, "symmetry": "A", "area_percent_of_strongest": 2, "kinetic_energy_and_motion": "F 81%, Bi 16%; bends BiF₆ groups"}, {"frequency_cm-1": 196, "symmetry": "A", "area_percent_of_strongest": 3, "kinetic_energy_and_motion": "F 90%; bends BiF₆ groups"}, {"frequency_cm-1": 204, "symmetry": "A", "area_percent_of_strongest": 1, "kinetic_energy_and_motion": "F 83%, Bi 17%; bends BiF₆ groups"}, {"frequency_cm-1": 210, "symmetry": "A", "area_percent_of_strongest": 1, "kinetic_energy_and_motion": "F 84%, Bi 15%; bends BiF₆ groups"}, {"frequency_cm-1": 215, "symmetry": "A", "area_percent_of_strongest": 2, "kinetic_energy_and_motion": "F 88%; bends BiF₆ groups"}, {"frequency_cm-1": 226, "symmetry": "A", "area_percent_of_strongest": 7, "kinetic_energy_and_motion": "F 94%; bends BiF₆ groups"}, {"frequency_cm-1": 234, "symmetry": "A", "area_percent_of_strongest": 11, "kinetic_energy_and_motion": "F 97%; bends BiF₆ groups"}, {"frequency_cm-1": 237, "symmetry": "A", "area_percent_of_strongest": 15, "kinetic_energy_and_motion": "F 96%; bends BiF₆ groups"}, {"frequency_cm-1": 247, "symmetry": "A", "area_percent_of_strongest": 10, "kinetic_energy_and_motion": "F 97%; bends BiF₆ groups"}, {"frequency_cm-1": 261, "symmetry": "A", "area_percent_of_strongest": 3, "kinetic_energy_and_motion": "F 99%; bends BiF₆ groups"}, {"frequency_cm-1": 272, "symmetry": "A", "area_percent_of_strongest": 14, "kinetic_energy_and_motion": "F 97%; bends BiF₆ groups"}, {"frequency_cm-1": 283, "symmetry": "A", "area_percent_of_strongest": 8, "kinetic_energy_and_motion": "F 95%; bends BiF₆ groups"}, {"frequency_cm-1": 291, "symmetry": "A", "area_percent_of_strongest": 15, "kinetic_energy_and_motion": "F 97%; bends BiF₆ groups"}, {"frequency_cm-1": 454, "symmetry": "A", "area_percent_of_strongest": 3, "kinetic_energy_and_motion": "F 97%; stretches Bi–F antisymmetrically"}, {"frequency_cm-1": 469, "symmetry": "A", "area_percent_of_strongest": 6, "kinetic_energy_and_motion": "F 97%; stretches Bi–F antisymmetrically"}, {"frequency_cm-1": 481, "symmetry": "A", "area_percent_of_strongest": 6, "kinetic_energy_and_motion": "F 98%; stretches Bi–F antisymmetrically"}, {"frequency_cm-1": 490, "symmetry": "A", "area_percent_of_strongest": 8, "kinetic_energy_and_motion": "F 98%; stretches Bi–F antisymmetrically"}, {"frequency_cm-1": 519, "symmetry": "A", "area_percent_of_strongest": 27, "kinetic_energy_and_motion": "F 94%; stretches Bi–F"}, {"frequency_cm-1": 542, "symmetry": "A", "area_percent_of_strongest": 35, "kinetic_energy_and_motion": "F 90%; stretches Bi–F antisymmetrically"}, {"frequency_cm-1": 550, "symmetry": "A", "area_percent_of_strongest": 100, "kinetic_energy_and_motion": "F 94%; stretches Bi–F"}, {"frequency_cm-1": 553, "symmetry": "A", "area_percent_of_strongest": 34, "kinetic_energy_and_motion": "F 89%; stretches Bi–F antisymmetrically"}, {"frequency_cm-1": 562, "symmetry": "A", "area_percent_of_strongest": 45, "kinetic_energy_and_motion": "F 96%; stretches Bi–F"}, {"frequency_cm-1": 576, "symmetry": "A", "area_percent_of_strongest": 24, "kinetic_energy_and_motion": "F 91%; stretches Bi–F antisymmetrically"}, {"frequency_cm-1": 582, "symmetry": "A", "area_percent_of_strongest": 16, "kinetic_energy_and_motion": "F 91%; stretches Bi–F antisymmetrically"}, {"frequency_cm-1": 603, "symmetry": "A", "area_percent_of_strongest": 14, "kinetic_energy_and_motion": "F 90%; stretches Bi–F antisymmetrically"}], "optical_modes_by_where_symmetry_allows_them": {"Raman and infrared": "42A"}, "mean_electronic_permittivity": 2.42}, "structure": {"cell": {"a": 5.146, "b": 5.701, "c": 9.095, "alpha": 96.28, "beta": 106.34, "gamma": 111.84}, "sites": [["Ba", "1a", 0, 0, 0], ["Bi", "1a", 0.1067, 0.4626, 0.6428], ["Bi", "1a", 0.4052, 0.6824, 0.2594], ["F", "1a", 0.0565, 0.5324, 0.0448], ["F", "1a", -0.0374, 0.7095, 0.7344], ["F", "1a", 0.1571, 0.3484, 0.299], ["F", "1a", 0.1838, 0.8957, 0.2893], ["F", "1a", 0.3108, 0.242, 0.6054], ["F", "1a", 0.3335, 0.7332, 0.5474], ["F", "1a", 0.4583, 0.6444, 0.8506], ["F", "1a", 0.5497, 0.4571, 0.1471], ["F", "1a", 0.5759, -0.0472, 0.1396], ["F", "1a", 0.7801, 0.8366, 0.4402], ["F", "1a", 0.7436, 0.3163, 0.4512], ["F", "1a", 0.9037, 0.206, 0.7565]], "relaxed_in": "r²SCAN+rVV10", "starting_structure": "a guess, made by putting other elements into another crystal's structure, and relaxing or resizing it with learned potentials"}, "ground_state": {"method": "r²SCAN+rVV10", "program": "dft", "energy_above_hull_meV_per_atom": 38, "magnetic_order": "none"}, "notes_on_the_results": {"notes": ["Its lines under 50 cm⁻¹ aren't counted among the strongest, in the shares or in the efficiencies. They lie close to the laser's own line, and their areas go nearly as the inverse square of an unsure frequency. As calculated, and in percent of the strongest line above 50 cm⁻¹, the area is 7 at 41 cm⁻¹.", "In the vibration at 550 cm⁻¹, with the largest move of an atom taken as 0.1 Å, the first-order changes of length include −0.01 to +0.11 Å for Bi–F (1.96 to 2.07 Å long, and changing most at 2.02) and −0.08 to 0.00 Å for Ba–F (2.61 to 3.00 Å long, and changing most at 2.69).", "For the three strongest lines above 50 cm⁻¹, the sites with at least 15% of the kinetic energy are: F2 (27%), F12 (24%) and F7 (23%) in the A line at 550 cm⁻¹; F3 (50%) and F4 (36%) in the A line at 562 cm⁻¹; F6 (69%) in the A line at 542 cm⁻¹. An element's sites are numbered in the structure's order.", "Polar modes are given at their transverse frequencies, with only the Raman area that is scattered within about 15 cm⁻¹ of those. Their longitudinal and oblique waves scatter at other frequencies, up to 613 cm⁻¹, and are left out of the lines, the total and the shares.", "The remaining notes are on the crystal's structure and ground state.", "The crystal's relaxation moved far from the starting structure.", "The crystal lies 38 meV per atom above another structure of this formula, one built by analogy with a form of AgBi₂F₁₂, in space group P-1."]}, "run_times": {"this_property": ["r²SCAN+rVV10 finite-difference Γ-point phonons with their ground state (15 atoms, 48 k-points): 8.3 min on 16 vCPUs (Intel Xeon).", "r²SCAN DFPT permittivity and Born charges with their ground state (15 atoms, 48 k-points, further k-points of its own for the field's response): 43 s on 16 vCPUs (Intel Xeon).", "r²SCAN DFPT Raman tensors and χ⁽²⁾ with their ground state (15 atoms, 18 k-points, 48-point k-mesh for the density and further k-points of its own for the field's response): 3.6 min on 16 vCPUs (Intel Xeon).", "Together these used 3.4 vCPU-hours."]}}